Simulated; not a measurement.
{"material": "amorphous Si₇₁La₂₉ oxide", "family": "silicate, aluminate and oxynitride glasses", "design": {"Al": 0, "Mg": 0, "Sr": 0, "La": 29, "Y": 0, "Sc": 0, "Ta": 0, "Ti": 0, "nitrogen": 0}, "nominal_atomic_percent": {"Si": 24.87, "La": 10.16, "O": 64.97}, "method": "One small cell of this glass, which a learned potential quenched from the melt. r²SCAN in the DFT code relaxed the atoms without spin, in a cell whose volume the potential had set, and HSE06 was run on the result. A gap lies between a cell's highest filled and lowest empty levels at Γ, so tail and defect states count. The formation energy is from the elements' crystals and O₂ and N₂ molecules, with no correction. The quench is many orders of magnitude faster than any real melt's, and the glass has no hydrogen or pores, so a deposited film may be denser or lighter. This composition may crystallise or unmix when it is really melted.", "check_against_measurements": "None of these values has been checked against measurements.", "atoms_in_the_cell": {"La": 8, "O": 52, "Si": 20}, "shows_crystalline_order": false, "formation_energy_ev_per_atom": -3.147, "r2scan_gap_ev": 4.408, "hse06_gap_ev": 5.529, "relaxation": {"converged": true, "steps": 7, "energy_change_ev": -0.221, "largest_force_left_ev_per_angstrom": 0.016}, "structure_from_the_learned_potential": {"cubic_cell_side_angstrom": 10.644, "positions_angstrom": {"La": [[4.326, 7.251, 9.637], [6.699, 4.752, 1.503], [2.477, 3.639, 1.466], [1.637, 3.013, 8.262], [0.962, 9.448, 8.747], [7.949, 7.645, 10.005], [1.436, 7.043, 5.752], [8.716, 2.107, 3.578]], "O": [[9.028, 10.272, 4.797], [4.147, 5.076, 2.215], [0.062, 6.202, 4.225], [9.152, 8.992, 2.513], [3.142, 9.887, 2.931], [10.012, 0.683, 1.587], [1.454, 5.559, 7.613], [9.386, 1.191, 9.764], [8.734, 4.456, 3.291], [1.349, 0.824, 8.224], [5.411, 7.082, 3.325], [6.692, 7.163, 8.137], [0.393, 3.433, 3.917], [4.73, 0.777, 9.568], [6.014, 6.258, 5.758], [0.461, 9.255, 6.214], [9.606, 4.49, 5.799], [5.056, 8.713, 5.452], [8.815, 5.757, 0.605], [9.741, 9.237, 10.562], [3.396, 3.937, 9.795], [2.991, 6.558, 4.219], [5.018, 5.234, 8.133], [0.135, 4.9, 9.697], [5.819, 9.107, 10.194], [7.429, 8.181, 4.437], [4.819, 1.029, 3.862], [6.026, 3.715, 10.201], [0.16, 1.239, 5.295], [1.868, 7.138, 9.721], [1.083, 2.193, 0.153], [6.045, 6.526, 0.25], [2.064, 3.035, 6.017], [6.649, 2.359, 2.471], [7.145, 10.562, 3.154], [5.151, 0.098, 7.078], [3.113, 10.436, 5.479], [10.222, 7.304, 8.486], [1.049, 9.197, 1.635], [3.266, 7.535, 1.743], [7.133, 1.204, 8.368], [9.232, 2.804, 7.764], [7.438, 4.671, 7.294], [3.343, 8.714, 7.549], [0.689, 4.915, 1.551], [9.431, 3.219, 0.794], [3.307, 9.625, 0.256], [5.228, 0.356, 1.397], [7.82, 2.574, 5.57], [4.907, 2.672, 7.947], [9.355, 0.154, 7.366], [2.261, 1.634, 3.711]], "Si": [[4.146, 9.614, 6.471], [1.276, 2.368, 4.837], [5.955, 7.558, 4.789], [10.082, 4.774, 0.571], [3.337, 0.411, 4.017], [6.336, 5.849, 7.305], [8.727, 1.344, 8.299], [10.162, 10.512, 5.965], [0.745, 6.254, 8.911], [5.935, 0.947, 2.695], [4.854, 10.276, 0.027], [10.149, 9.654, 1.399], [2.652, 9.041, 1.668], [3.907, 6.527, 2.92], [10.006, 4.789, 4.22], [10.189, 1.82, 0.365], [8.161, 9.41, 3.731], [4.885, 3.858, 9.103], [5.516, 1.182, 8.206], [8.45, 3.65, 6.564]]}}, "structure_relaxed_by_dft": {"cubic_cell_side_angstrom": 10.644, "positions_angstrom": {"La": [[4.362, 7.208, 9.602], [6.738, 4.784, 1.467], [2.555, 3.646, 1.354], [1.537, 3.019, 8.243], [1.049, 9.47, 8.782], [8.045, 7.584, 9.879], [1.404, 7.023, 5.743], [8.711, 2.086, 3.601]], "O": [[9.057, 10.216, 4.822], [4.153, 5.149, 2.163], [0.042, 6.189, 4.183], [9.122, 9.007, 2.518], [3.064, 9.92, 2.947], [9.993, 0.686, 1.589], [1.439, 5.604, 7.588], [9.455, 1.208, 9.742], [8.679, 4.439, 3.336], [1.412, 0.828, 8.177], [5.403, 7.125, 3.313], [6.613, 7.182, 8.071], [0.297, 3.394, 3.939], [4.71, 0.817, 9.594], [6.011, 6.212, 5.709], [0.471, 9.263, 6.28], [9.601, 4.542, 5.84], [5.072, 8.696, 5.486], [8.879, 5.757, 0.605], [9.682, 9.254, 10.561], [3.355, 3.924, 9.698], [3.015, 6.593, 4.231], [5.001, 5.216, 8.101], [0.21, 4.881, 9.719], [5.743, 9.084, 10.097], [7.439, 8.139, 4.453], [4.779, 1.061, 3.796], [5.933, 3.706, 10.229], [0.139, 1.24, 5.333], [1.919, 7.125, 9.7], [1.117, 2.142, 0.168], [6.175, 6.524, 0.213], [1.994, 3.112, 6.007], [6.673, 2.314, 2.435], [7.122, 10.551, 3.258], [5.191, 0.077, 7.116], [3.16, 10.452, 5.502], [10.206, 7.272, 8.583], [1.012, 9.196, 1.587], [3.264, 7.587, 1.756], [7.142, 1.195, 8.462], [9.22, 2.829, 7.785], [7.435, 4.687, 7.322], [3.356, 8.733, 7.567], [0.744, 4.865, 1.572], [9.46, 3.217, 0.8], [3.272, 9.677, 0.267], [5.3, 0.242, 1.397], [7.82, 2.582, 5.599], [4.965, 2.657, 7.917], [9.323, 0.18, 7.359], [2.231, 1.647, 3.761]], "Si": [[4.174, 9.615, 6.499], [1.23, 2.387, 4.86], [5.946, 7.544, 4.786], [10.137, 4.761, 0.577], [3.311, 0.437, 4.034], [6.308, 5.839, 7.27], [8.733, 1.362, 8.31], [10.171, 10.507, 5.995], [0.779, 6.256, 8.922], [5.947, 0.916, 2.688], [4.834, 10.255, 10.644], [10.103, 9.66, 1.384], [2.619, 9.069, 1.663], [3.898, 6.564, 2.917], [9.966, 4.792, 4.242], [10.215, 1.823, 0.379], [8.157, 9.392, 3.767], [4.863, 3.838, 9.064], [5.533, 1.174, 8.236], [8.452, 3.67, 6.578]]}}, "run_times": ["a learned potential's quench at 7 K/ps in LAMMPS, 4 melts to a run, 4 runs (397 to 402 atoms): 4,342 to 4,796 s each on 4 vCPUs (AMD EPYC).", "a learned potential's quench of 6 small cells in LAMMPS (80 atoms): 245 s on 4 vCPUs (AMD EPYC).", "r²SCAN relaxation, 6 runs (80 atoms): 34 to 88 s each on 16 vCPUs (AMD EPYC, Intel Xeon).", "r²SCAN single point, 6 runs (80 atoms): 6 to 14 s each on 16 vCPUs (AMD EPYC, Intel Xeon).", "HSE06 single point, 6 runs (80 atoms): 13 to 40 s each on 16 vCPUs (AMD EPYC)."]}